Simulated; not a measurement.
{"material": "Cmce LaOS(201) on I-42d MgGeAs₂(001)", "family": "junctions of semiconductors and insulators", "design": {"substrate": "MgGeAs2", "film": "LaOS", "fit": 1}, "method": "One abrupt interface between two stoichiometric slabs in vacuum, at 0 K, with the film strained to the substrate. Indices are on the axes of each space group's standard setting. Each crystal was relaxed beforehand in r²SCAN+rVV10 in VASP. The learned potential PET-MAD ranked its faces and endings, and with D3 chose the arrangement, and but for magnetic metals and some other magnets set the film's thinning and inner displacements and each slab's far face, which DFT holds as they are. r²SCAN+rVV10 in our DFT code (PAW, 480 eV, dipole correction) relaxed up to 6 Å on each side of the interface, and the same atoms of each slab alone, for up to three pairs of endings. The values are those of the pair with the highest work of separation less the cost of its two cuts, which is the potential's less what the bare slabs gain in DFT. Band edges are those of the unstrained bulk crystals in HSE06, plus any spin–orbit shift from r²SCAN in VASP, lined up by the atoms' potentials in each slab's middle, and followed to the interface along any field there.", "check_against_measurements": {"summary": "The valence offsets were compared with published measurements on 103 pairs, whatever face was measured, and the conduction offsets on 40, many of them derived from measured gaps. They were 0.91 and 0.93 eV off (root mean square). Half of the valence offsets were within 0.38 eV, but 19 missed by over 1 eV, and the worst by 3.9 eV. Sorted afterwards, those with a face that is said to be made neutral by a partly filled plane, or with a warning of a field, did no better than predicting no change, and those with a gap of over 6 eV were about 1.2 eV off. The work and the dipole are unchecked. About a fifth of the library was added after this comparison: most of its magnets, ordered alloys and semimetals, every crystal of over 24 atoms, and those with Pr, Nd or a noble gas.", "properties": {"valence offset": {"bar": "missed, with a mean error in a change of 0.92 eV, against a bar of 0.35 and 1.76 for predicting no change", "least_change_taken_as_resolved": "0.95 eV"}, "conduction offset": {"bar": "missed, with a mean error in a change of 0.70 eV, against a bar of 0.35 and 1.42 for predicting no change", "least_change_taken_as_resolved": "0.95 eV"}}}, "known_limit": "Our DFT code often warns that a k-mesh, which is shifted off Γ, lacks the crystal's symmetry. For 107 bulk crystals with that warning, the HSE06 gaps were within 0.1 eV of VASP's. Its effect on the slabs is untested.", "warnings": ["Nothing tests how far the two crystals would react in time, or whether this interface could be grown. Other faces, endings or oxygen contents can give very different values."], "caution": "Some of these results are doubtful; see the notes after them.", "substrate": {"formula": "MgGeAs2", "space_group": "I-42d", "lattice_lengths_A": [5.944, 5.944, 11.071], "face": "(001)", "cells_in_the_ending": 1, "outer_planes_before_relaxing": "As, MgGe at 1.4 Å, As₂ at 2.8 Å (the cut goes through a plane of As₂, and leaves it partly filled, with As)", "on_the_relaxed_bare_face": "each element's outermost atom lies at a depth of 0.0 Å for As, 1.2 Å for Mg and 1.2 Å for Ge", "hse06_gap_eV": 1.51, "r2scan_rvv10_gap_without_spin_orbit_coupling_eV": 1.25, "spin_orbit_coupling_included": true, "bare_ionisation_energy_eV": 5.2, "bare_electron_affinity_eV": 3.69}, "film": {"formula": "LaOS", "space_group": "Cmce", "lattice_lengths_A": [13.189, 5.927, 5.923], "face": "(201)", "cells_in_the_ending": 1, "outer_planes_before_relaxing": "O, LaS at 0.4 Å, LaS at 1.8 Å, O₂ at 2.2 Å (the cut goes through a plane of O₂, and leaves it partly filled, with O)", "on_the_relaxed_bare_face": "each element's outermost atom lies at a depth of 0.0 Å for S, 0.1 Å for O and 0.4 Å for La", "note": "The lattice lengths are the unstrained crystal's, and the bare levels the strained film's.", "hse06_gap_eV": 2.51, "r2scan_rvv10_gap_without_spin_orbit_coupling_eV": 1.82, "spin_orbit_coupling_included": true, "bare_ionisation_energy_eV": 4.64, "bare_electron_affinity_eV": 2.13}, "fit": "2 cells of LaOS(201) on 3 of MgGeAs₂(001), with [010] along [100], in 106.0 Å² and 204 atoms; the film is strained by +0.6% and +0.3% in the plane and −0.6% along its normal", "values": {"valence_offset_eV": -0.68, "conduction_offset_eV": 0.32, "work_of_separation_J_per_m2": 1.01, "shortest_distance_across_A": 1.83, "interface_dipole_eV": -1.24, "alignment": "straddling (type I), with the lower conduction edge in MgGeAs₂ and the higher valence edge in MgGeAs₂"}, "standard_errors": {}, "definitions": {"valence_offset_eV": "The film's valence edge less the substrate's.", "conduction_offset_eV": "The film's conduction edge less the substrate's.", "work_of_separation_J_per_m2": "The energy to part the interface into two relaxed slabs, with the film still strained.", "shortest_distance_across_A": "The shortest distance between an atom of the substrate and one of the film.", "interface_dipole_eV": "How far joining raises the film's levels against the substrate's, from where a common vacuum level puts them."}, "search": ["the learned potential PET-MAD, with D3's dispersion, relaxed 32 placings, and has a work of separation of 1.03 J/m² for this one", "MgGeAs₂ ends, before relaxing and in one cell of its face, in As, MgGe at 1.4 Å, As₂ at 2.8 Å (the cut goes through a plane of As₂, and leaves it partly filled, with As)", "LaOS ends, before relaxing and in one cell of its face, in O, LaS at 0.4 Å, LaS at 1.8 Å, O₂ at 2.2 Å (the cut goes through a plane of O₂, and leaves it partly filled, with O)"], "other_endings": [], "bonding": "shortest distance across 1.83 Å (O–Ge, the film's atom first); contacts within 1.17 times their covalent radii and 0.7 Å of both atoms' shortest: O–Ge 0.9 per nm² at 1.83 Å, O–Mg 0.9 per nm² at 1.92 Å, S–As 0.9 per nm² at 2.31 Å, S–Mg 1.9 per nm² at 2.52–2.60 Å, La–Ge 0.9 per nm² at 3.05 Å, La–As 4.7 per nm² at 3.18–3.67 Å", "structure": {"cell_A": [[5.944, 0.0, 0.0], [0.0, 17.833, 0.0], [0.0, 0.0, 56.0]], "symbols": "As Mg Ge As As Mg Ge As As Mg Ge As As Mg Ge As As Mg Ge As As Mg Ge As As Mg Ge As As Mg Ge As As Mg Ge As As Mg Ge As As Mg Ge As As Mg Ge As As Mg Ge As As Mg Ge As As Mg Ge As As Mg Ge As As Mg Ge As As Mg Ge As As Mg Ge As As Mg Ge As As Mg Ge As As Mg Ge As As Mg Ge As As Mg Ge As O La S S La O O La S S La O O La S S La O O La S S La O O La S S La O O La S S La O O La S S La O O La S S La O O La S S La O O La S S La O O La S S La O O La S S La O O La S S La O O La S S La O O La S S La O O La S S La O O La S S La O O La S S La O", "substrate_atoms": 96, "positions_from_the_learned_potential_A": [[3.68, 4.07, 6.85], [5.73, 3.31, 8.19], [3.32, 17.39, 8.56], [1.44, 4.6, 9.74], [4.55, 1.36, 9.63], [2.98, 2.93, 11.07], [0.0, 0.03, 11.14], [1.34, 1.49, 12.5], [4.61, 4.46, 12.5], [2.97, 0.0, 13.88], [0.0, 2.97, 13.88], [4.46, 1.63, 15.27], [1.49, 4.31, 15.27], [0.0, 0.0, 16.65], [2.97, 2.97, 16.65], [4.31, 4.46, 18.03], [1.63, 1.49, 18.03], [0.0, 2.97, 19.42], [2.97, 0.0, 19.42], [1.49, 4.61, 20.8], [4.46, 1.34, 20.8], [2.97, 2.97, 22.18], [0.0, 0.0, 22.18], [1.32, 1.59, 23.57], [4.58, 4.47, 23.64], [3.0, 0.13, 24.92], [0.03, 3.06, 25.06], [4.58, 1.63, 26.41], [1.35, 4.31, 26.81], [5.62, 17.3, 27.65], [2.86, 2.59, 27.8], [2.14, 0.44, 28.74], [3.68, 10.01, 6.85], [5.73, 9.25, 8.19], [3.32, 5.51, 8.56], [1.44, 10.55, 9.74], [4.55, 7.3, 9.63], [2.98, 8.87, 11.07], [0.0, 5.97, 11.14], [1.34, 7.43, 12.5], [4.61, 10.4, 12.5], [2.97, 5.94, 13.88], [0.0, 8.92, 13.88], [4.46, 7.58, 15.27], [1.49, 10.26, 15.27], [0.0, 5.94, 16.65], [2.97, 8.92, 16.65], [4.31, 10.4, 18.03], [1.63, 7.43, 18.03], [0.0, 8.92, 19.42], [2.97, 5.94, 19.42], [1.49, 10.55, 20.8], [4.46, 7.28, 20.8], [2.97, 8.92, 22.18], [0.0, 5.94, 22.18], [1.42, 7.36, 23.59], [4.64, 10.33, 23.51], [2.86, 5.8, 25.13], [0.07, 8.88, 24.9], [4.46, 7.55, 26.21], [1.43, 10.32, 26.35], [5.84, 6.46, 28.11], [3.44, 9.37, 27.43], [1.59, 8.38, 28.76], [3.68, 15.95, 6.85], [5.73, 15.2, 8.19], [3.32, 11.45, 8.56], [1.44, 16.49, 9.74], [4.55, 13.25, 9.63], [2.98, 14.82, 11.07], [0.0, 11.91, 11.14], [1.34, 13.37, 12.5], [4.61, 16.35, 12.5], [2.97, 11.89, 13.88], [0.0, 14.86, 13.88], [4.46, 13.52, 15.27], [1.49, 16.2, 15.27], [0.0, 11.89, 16.65], [2.97, 14.86, 16.65], [4.31, 16.35, 18.03], [1.63, 13.37, 18.03], [0.0, 14.86, 19.42], [2.97, 11.89, 19.42], [1.49, 16.49, 20.8], [4.46, 13.23, 20.8], [2.97, 14.86, 22.18], [0.0, 11.89, 22.18], [1.35, 13.36, 23.53], [4.55, 16.37, 23.53], [2.99, 11.79, 24.87], [5.86, 14.8, 24.82], [4.67, 13.2, 26.26], [1.29, 16.35, 25.99], [0.87, 12.77, 27.61], [3.2, 16.11, 27.43], [3.32, 13.78, 28.22], [4.03, 13.46, 49.05], [5.52, 15.0, 48.66], [1.12, 17.51, 49.15], [2.7, 8.88, 47.62], [2.93, 12.97, 47.27], [4.17, 14.89, 46.77], [1.23, 14.72, 47.04], [2.6, 16.76, 46.61], [5.01, 10.83, 46.39], [0.61, 11.81, 45.33], [5.71, 14.95, 45.0], [4.22, 16.89, 44.77], [1.27, 16.75, 44.68], [2.82, 9.77, 44.42], [3.57, 12.82, 44.19], [2.1, 13.89, 43.11], [2.83, 16.92, 42.86], [1.37, 9.88, 42.55], [4.35, 9.88, 42.55], [5.8, 11.76, 42.24], [5.07, 14.8, 41.99], [0.59, 15.88, 40.92], [2.83, 10.0, 40.67], [1.31, 11.87, 40.36], [4.28, 11.87, 40.36], [2.83, 13.75, 40.05], [3.56, 16.8, 39.79], [2.1, 0.04, 38.73], [5.8, 11.99, 38.48], [1.37, 13.86, 38.17], [4.35, 13.86, 38.17], [5.8, 15.74, 37.86], [2.1, 9.87, 37.61], [3.56, 10.94, 36.54], [2.83, 13.98, 36.29], [1.31, 15.85, 35.98], [4.28, 15.86, 35.98], [2.83, 17.73, 35.67], [0.59, 11.86, 35.41], [5.03, 12.89, 34.35], [5.78, 15.98, 34.09], [1.36, 0.08, 33.77], [4.34, 0.03, 33.78], [2.8, 10.8, 33.53], [2.04, 13.85, 33.24], [3.54, 14.89, 32.18], [2.78, 0.1, 31.91], [4.23, 11.01, 31.55], [1.24, 10.85, 31.75], [5.73, 12.88, 31.35], [0.61, 15.96, 31.02], [4.99, 17.01, 30.08], [2.61, 11.05, 29.86], [0.77, 12.33, 29.47], [1.06, 4.55, 49.05], [2.55, 6.08, 48.66], [4.09, 8.59, 49.15], [5.67, 17.79, 47.62], [5.9, 4.05, 47.27], [1.2, 5.98, 46.77], [4.2, 5.81, 47.04], [5.57, 7.85, 46.61], [2.04, 1.91, 46.39], [3.59, 2.89, 45.33], [2.74, 6.04, 45.0], [1.25, 7.97, 44.77], [4.24, 7.83, 44.68], [5.8, 0.85, 44.42], [0.6, 3.91, 44.19], [5.07, 4.97, 43.11], [5.8, 8.01, 42.86], [4.35, 0.97, 42.55], [1.38, 0.97, 42.55], [2.83, 2.84, 42.24], [2.1, 5.89, 41.99], [3.56, 6.96, 40.92], [5.8, 1.08, 40.67], [4.29, 2.96, 40.36], [1.31, 2.96, 40.36], [5.8, 4.84, 40.05], [0.59, 7.88, 39.79], [5.07, 8.95, 38.73], [2.83, 3.07, 38.48], [4.35, 4.95, 38.17], [1.38, 4.95, 38.17], [2.83, 6.83, 37.86], [5.07, 0.95, 37.61], [0.59, 2.03, 36.54], [5.8, 5.06, 36.29], [4.29, 6.94, 35.98], [1.31, 6.94, 35.98], [5.8, 8.82, 35.67], [3.56, 2.94, 35.41], [2.11, 4.0, 34.31], [2.8, 7.05, 34.13], [4.33, 8.91, 33.73], [1.33, 8.89, 33.79], [5.78, 1.92, 33.53], [5.1, 5.01, 33.22], [0.76, 5.93, 32.18], [5.76, 8.99, 31.91], [1.2, 2.25, 31.49], [4.23, 2.07, 31.67], [2.87, 3.94, 31.36], [4.47, 6.56, 30.27], [2.82, 7.77, 30.64], [5.59, 2.05, 29.79], [3.7, 3.44, 29.18]], "relaxed_positions_A": [[3.68, 4.07, 6.85], [5.73, 3.31, 8.19], [3.32, 17.39, 8.56], [1.44, 4.6, 9.74], [4.55, 1.36, 9.63], [2.98, 2.93, 11.07], [0.0, 0.03, 11.14], [1.34, 1.49, 12.5], [4.61, 4.46, 12.5], [2.97, 0.0, 13.88], [0.0, 2.97, 13.88], [4.46, 1.63, 15.27], [1.49, 4.31, 15.27], [0.0, 0.0, 16.65], [2.97, 2.97, 16.65], [4.31, 4.46, 18.03], [1.63, 1.49, 18.03], [0.0, 2.97, 19.42], [2.97, 0.0, 19.42], [1.49, 4.61, 20.8], [4.46, 1.34, 20.8], [2.97, 2.97, 22.18], [0.0, 0.0, 22.18], [1.33, 1.58, 23.57], [4.59, 4.45, 23.64], [3.01, 0.1, 24.91], [0.03, 3.03, 25.06], [4.57, 1.59, 26.43], [1.36, 4.3, 26.77], [5.67, 17.28, 27.69], [2.86, 2.59, 27.78], [2.17, 0.46, 28.77], [3.68, 10.01, 6.85], [5.73, 9.25, 8.19], [3.32, 5.51, 8.56], [1.44, 10.55, 9.74], [4.55, 7.3, 9.63], [2.98, 8.87, 11.07], [0.0, 5.97, 11.14], [1.34, 7.43, 12.5], [4.61, 10.4, 12.5], [2.97, 5.94, 13.88], [0.0, 8.92, 13.88], [4.46, 7.58, 15.27], [1.49, 10.26, 15.27], [0.0, 5.94, 16.65], [2.97, 8.92, 16.65], [4.31, 10.4, 18.03], [1.63, 7.43, 18.03], [0.0, 8.92, 19.42], [2.97, 5.94, 19.42], [1.49, 10.55, 20.8], [4.46, 7.28, 20.8], [2.97, 8.92, 22.18], [0.0, 5.94, 22.18], [1.41, 7.37, 23.59], [4.66, 10.33, 23.51], [2.87, 5.81, 25.09], [0.08, 8.9, 24.95], [4.45, 7.52, 26.21], [1.49, 10.33, 26.38], [5.86, 6.38, 28.04], [3.44, 9.29, 27.5], [1.58, 8.26, 28.85], [3.68, 15.95, 6.85], [5.73, 15.2, 8.19], [3.32, 11.45, 8.56], [1.44, 16.49, 9.74], [4.55, 13.25, 9.63], [2.98, 14.82, 11.07], [0.0, 11.91, 11.14], [1.34, 13.37, 12.5], [4.61, 16.35, 12.5], [2.97, 11.89, 13.88], [0.0, 14.86, 13.88], [4.46, 13.52, 15.27], [1.49, 16.2, 15.27], [0.0, 11.89, 16.65], [2.97, 14.86, 16.65], [4.31, 16.35, 18.03], [1.63, 13.37, 18.03], [0.0, 14.86, 19.42], [2.97, 11.89, 19.42], [1.49, 16.49, 20.8], [4.46, 13.23, 20.8], [2.97, 14.86, 22.18], [0.0, 11.89, 22.18], [1.34, 13.36, 23.53], [4.56, 16.36, 23.53], [2.99, 11.79, 24.85], [5.87, 14.8, 24.85], [4.68, 13.17, 26.26], [1.31, 16.33, 26.02], [0.91, 12.8, 27.59], [3.26, 16.05, 27.44], [3.4, 13.73, 28.29], [3.99, 13.52, 49.08], [5.47, 15.06, 48.69], [1.07, 17.57, 49.18], [2.65, 8.94, 47.65], [2.88, 13.03, 47.3], [4.12, 14.95, 46.8], [1.18, 14.78, 47.07], [2.55, 16.83, 46.64], [4.96, 10.89, 46.42], [0.57, 11.87, 45.36], [5.66, 15.02, 45.03], [4.18, 16.95, 44.8], [1.22, 16.81, 44.72], [2.78, 9.83, 44.45], [3.52, 12.89, 44.22], [2.05, 13.95, 43.14], [2.78, 16.99, 42.89], [1.33, 9.94, 42.58], [4.31, 9.95, 42.58], [5.76, 11.82, 42.27], [5.03, 14.87, 42.02], [0.54, 15.94, 40.95], [2.78, 10.06, 40.7], [1.27, 11.94, 40.39], [4.23, 11.94, 40.39], [2.78, 13.81, 40.08], [3.51, 16.86, 39.82], [2.05, 0.1, 38.76], [5.76, 12.05, 38.51], [1.33, 13.93, 38.2], [4.31, 13.93, 38.2], [5.76, 15.8, 37.89], [2.06, 9.93, 37.64], [3.51, 11.01, 36.57], [2.78, 14.04, 36.32], [1.27, 15.92, 36.01], [4.23, 15.92, 36.01], [2.78, 17.8, 35.7], [0.54, 11.92, 35.44], [4.99, 12.94, 34.37], [5.74, 16.05, 34.1], [1.31, 0.15, 33.8], [4.3, 0.11, 33.81], [2.74, 10.86, 33.52], [2.0, 13.91, 33.25], [3.5, 14.96, 32.21], [2.74, 0.19, 31.91], [4.17, 11.03, 31.54], [1.17, 10.9, 31.75], [5.67, 12.92, 31.32], [0.57, 16.01, 31.04], [4.94, 17.08, 30.1], [2.52, 11.04, 29.82], [0.73, 12.39, 29.45], [1.01, 4.61, 49.08], [2.5, 6.15, 48.69], [4.04, 8.66, 49.18], [5.62, 17.86, 47.65], [5.86, 4.12, 47.3], [1.15, 6.04, 46.8], [4.15, 5.87, 47.07], [5.53, 7.91, 46.64], [1.99, 1.98, 46.42], [3.54, 2.95, 45.36], [2.69, 6.1, 45.03], [1.2, 8.03, 44.8], [4.19, 7.9, 44.72], [5.75, 0.92, 44.45], [0.55, 3.97, 44.22], [5.02, 5.03, 43.14], [5.76, 8.07, 42.89], [4.3, 1.03, 42.58], [1.33, 1.03, 42.58], [2.78, 2.91, 42.27], [2.06, 5.95, 42.02], [3.51, 7.03, 40.95], [5.75, 1.15, 40.7], [4.24, 3.02, 40.39], [1.26, 3.02, 40.39], [5.75, 4.9, 40.08], [0.54, 7.94, 39.82], [5.02, 9.01, 38.76], [2.78, 3.13, 38.51], [4.3, 5.01, 38.2], [1.33, 5.01, 38.2], [2.78, 6.89, 37.89], [5.03, 1.01, 37.64], [0.54, 2.09, 36.57], [5.75, 5.13, 36.32], [4.24, 7.0, 36.01], [1.26, 7.0, 36.01], [5.75, 8.88, 35.7], [3.51, 3.01, 35.44], [2.09, 4.07, 34.33], [2.76, 7.12, 34.16], [4.28, 8.97, 33.76], [1.28, 8.95, 33.82], [5.75, 1.99, 33.53], [5.04, 5.09, 33.27], [0.73, 5.94, 32.24], [5.69, 9.05, 31.91], [1.19, 2.32, 31.51], [4.21, 2.16, 31.68], [2.87, 4.02, 31.34], [4.59, 6.56, 30.3], [2.8, 7.58, 30.7], [5.58, 2.1, 29.78], [3.66, 3.48, 29.17]], "largest_force_eV_per_A": 0.049}, "notes_on_the_results": {"warnings": ["MgGeAs₂'s bare levels, and so the dipole, are those of its partly filled plane, and may be far from a real surface's. So may the line-up, where the crystals hardly bond.", "LaOS's bare levels, and so the dipole, are those of its partly filled plane, and may be far from a real surface's. So may the line-up, where the crystals hardly bond.", "The joined cell has rearranged, moving an atom of As in MgGeAs₂ by 2.0 Å and an atom of S in LaOS by 1.4 Å, and another search could end elsewhere.", "Alone, the slab of MgGeAs₂ has rearranged, moving an atom of As by 1.8 Å, much as in the joined cell. Its bare levels are that slab's, and the work is measured against it.", "Alone, the slab of LaOS has rearranged, moving an atom of S by 1.3 Å. Its bare levels are that slab's, and the work is measured against it."]}, "run_times": ["structure search with the learned potential PET-MAD and D3 (204 atoms): 379 s on 16 vCPUs (Intel Xeon).", "r²SCAN+rVV10 potentials and edges of a bulk crystal in our DFT code, 2 runs (8 to 12 atoms): 6 to 8 s each on 16 vCPUs (AMD EPYC).", "HSE06 band edges of a bulk crystal in our DFT code, 2 runs (8 to 12 atoms): 12 to 21 s each on 16 vCPUs (AMD EPYC).", "r²SCAN+rVV10 relaxation of a slab in our DFT code, 3 runs (96 to 204 atoms): 215 to 3,021 s each on 16 vCPUs (Intel Xeon).", "r²SCAN+rVV10 single point of a slab in our DFT code, 3 runs (96 to 204 atoms): 119 to 487 s each on 16 vCPUs (Intel Xeon)."]}